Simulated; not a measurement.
{"formula": "La5MgZn6", "space_group": "Immm", "property": "magnetic ground state among collinear orders", "method": {"name": "r²SCAN", "program": "dft", "known_error": "On metals with no moment on V to Ni or in an f shell in our tests, it told rightly whether a magnet has a net moment or is an antiferromagnet in 4 of 7, gave moments to 7 of 18 that have no magnetic order, and made weak magnets' moments several times too large. Its competing phases and elements may have used any of our builds. Put on one zero, their energies agreed within 0.13 meV per atom in nine of ten, but about one magnetic run in fifty ended in another state."}, "notes": ["The moments are spins alone, and a site's is that within a sphere whose radius is about 0.4 of its atom's shortest bond.", "A label such as La1 counts that element's sites, in the structure's order.", "The polarisation is averaged over about 0.1 eV."], "caution": "Some of these results are doubtful; see the notes after them.", "values": {"magnetic_order": "ferromagnetic", "kind_of_order_is_decided_in_this_method": false, "net_moment_μB_per_formula_unit": 0.63, "magnetisation_T": 0.024, "site_moments_μB": {"La1": 0.08, "La3": 0.08}, "spin_polarisation_at_fermi_level_percent": 4, "list_of_orders": [{"order": "parallel spins", "energy_meV_per_magnetic_atom": 0}, {"order": "no moments", "energy_meV_per_magnetic_atom": 3.0}]}, "structure": {"cell": {"a": 5.11, "b": 7.463, "c": 15.712}, "sites": [["La", "2a", 0, 0, 0], ["La", "4i", 0, 0, 0.3333], ["La", "4j", 0.5, 0, 0.1724], ["Mg", "2d", 0.5, 0, 0.5], ["Zn", "4h", 0, 0.231, 0.5], ["Zn", "8l", 0, 0.2669, 0.1518]], "relaxed_in": "r²SCAN", "starting_structure": "a guess, made by putting other elements into a known structure and scaling its cell"}, "ground_state": {"method": "r²SCAN", "program": "dft", "energy_above_hull_meV_per_atom": 45}, "notes_on_the_results": {"notes": ["By their coarse meshes of k-points, the list's energies can be several meV off.", "The magnetic order is undecided, since the lowest states are too close to rank with confidence. One of them has no moments, and the values are for another. DFT often gives a metal weak moments that the real one lacks, so this one's may not be real.", "No state is clearly lower than this one, of those found from seven collinear starts. The list's distances and energies, per magnetic atom, are from rougher runs with fewer k-points, on the structure relaxed from parallel spins. With the full k-points, and relaxed only where that promised a gain, the best other state lies 2.1 meV per magnetic atom higher. One rougher run, whose opposed spins are slight within the atomic spheres, ended 0.7 meV per magnetic atom above parallel spins, and isn't counted among the other states. The atoms that count as magnetic here are 3/5 of the La."]}}